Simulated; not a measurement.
{"property": "segregation of a dopant, solute or vacancy to a planar fault", "host": "TaSi2", "host_structure": "C40", "fault": "stacking fault on (0 0 0 1), with a shift of 1/6[2 -1 -1 0]", "guest": "Fe on a site of Ta", "series": ["Guests on sites of Ta at the stacking fault on (0 0 0 1), with a shift of 1/6[2 -1 -1 0] in C40 TaSi2"], "definition": "A segregation energy is that of the cell with the guest at a site, less that with it at the reference, 12.1 Å from the fault's middle. A negative one means that the fault binds the guest.", "method": "r²SCAN, with plane waves and PAW, in a fixed periodic cell of 144 sites, in which the faults lie 26 Å apart and the guest 9.6 Å from its images. The learned potential PET-MAD, which knows no charge, relaxed 15 starts, with the guest or its neighbours pushed off each site. r²SCAN relaxed every atom, from each ideal site, keeping each start's symmetry. The plane waves faded out smoothly about a cutoff of 510 eV, with Gaussian smearing of 0.2 eV, and energies are taken to zero width. It was relaxed on 3×3×1 k-points, and its energy is on 8×8×2. The DFT code's search for lower electronic states ran on each final structure, on the coarser mesh, and included magnetic ones. PBEsol and RPBE repeated the main sites as single points on r²SCAN's structures, at 390 and 390 eV. The structures were scaled by 0.998 for PBEsol and 1.011 for RPBE, which brings the pure host to that functional's own volume. There is no spin–orbit coupling, and no vibration or temperature. Neighbours are listed out to 3.11 Å, or to 1.22 times the nearest one's distance if that is more.", "known_errors": "These segregation energies haven't been checked against measurements. Wider or longer cells, or denser k-meshes, moved the energies of ten substitutional solutes in nonmagnetic elemental metals by 0.005 eV (5%) on average, and at most by 0.02. Larger cells weren't tried in compounds. A search with three times the starts and no symmetry changed one of 13 cases drawn at random, none of them an interstitial, by over 0.01 eV. That was Ni in TiN, by 0.06, which can leave its site in several directions. A metal's expansion is an estimate, corrected by the finer mesh's stress and a guessed stiffness, and can differ by 0.05 Å from its relaxed structure's.", "doubts": ["Some of these results are doubtful; see the notes after them."], "segregation_energy_on_the_site_nearest_the_fault's_middle_eV": {"r2SCAN": 0.324, "PBEsol": 0.422, "RPBE": 0.385}, "agreement": "The methods agree on the sign. They span 0.098, or 26% of their mean size.", "lowest_site_near_the_fault": {"height_ang": -1.16, "segregation_energy_eV": {"r2SCAN": -0.103, "PBEsol": -0.137, "RPBE": -0.116}}, "sites": [{"height_ang": 1.11, "segregation_energy_eV": {"r2SCAN": 0.324, "PBEsol": 0.422, "RPBE": 0.385}, "r2SCAN": {"without_the_guest": {"neighbours_ang": "4 Si at 2.636, 4 Si at 2.745, 2 Si at 2.783", "bader_charge_e": 0.92}, "neighbours_ang": "2 Si at 2.542, 2 Si at 2.571, 2 Si at 2.735, 2 Si at 2.741, 2 Si at 2.771", "move_off_the_site_ang": 0.03, "bader_charge_e": 0.28, "moment_muB": 2.31, "segregation_on_the_coarser_mesh_eV": 0.314}}, {"height_ang": -1.16, "segregation_energy_eV": {"r2SCAN": -0.103, "PBEsol": -0.137, "RPBE": -0.116}, "r2SCAN": {"without_the_guest": {"neighbours_ang": "2 Si at 2.582, 2 Si at 2.677, 2 Si at 2.698, 2 Si at 2.718, 2 Si at 2.861", "bader_charge_e": 0.93}, "neighbours_ang": "2 Si at 2.480, 2 Si at 2.625, 1 Si at 2.671, 1 Si at 2.680, 2 Si at 2.707, 1 Si at 2.874, 1 Si at 2.883", "move_off_the_site_ang": 0.02, "bader_charge_e": 0.2, "moment_muB": 2.05, "segregation_on_the_coarser_mesh_eV": -0.125}}, {"height_ang": -3.3, "segregation_energy_eV": {"r2SCAN": 0.022}, "r2SCAN": {"without_the_guest": {"neighbours_ang": "2 Si at 2.615, 2 Si at 2.623, 4 Si at 2.713, 2 Si at 2.849", "bader_charge_e": 0.95}, "neighbours_ang": "4 Si at 2.547, 1 Si at 2.678, 3 Si at 2.686, 1 Si at 2.858, 1 Si at 2.867", "move_off_the_site_ang": 0.01, "bader_charge_e": 0.24, "moment_muB": 2.13, "segregation_on_the_coarser_mesh_eV": 0.008}}, {"height_ang": -12.06, "segregation_energy_eV": {"r2SCAN": -0.005}, "r2SCAN": {"without_the_guest": {"neighbours_ang": "4 Si at 2.604, 4 Si at 2.724, 2 Si at 2.825", "bader_charge_e": 0.94}, "neighbours_ang": "3 Si at 2.527, 1 Si at 2.531, 4 Si at 2.686, 1 Si at 2.821, 1 Si at 2.830", "move_off_the_site_ang": 0.0, "bader_charge_e": 0.24, "moment_muB": 2.07, "segregation_on_the_coarser_mesh_eV": -0.025}}, {"height_ang": 12.11, "role": "the reference", "stands_at_eV": 0.0, "r2SCAN": {"without_the_guest": {"neighbours_ang": "4 Si at 2.604, 4 Si at 2.724, 2 Si at 2.825", "bader_charge_e": 0.94}, "neighbours_ang": "3 Si at 2.530, 1 Si at 2.534, 3 Si at 2.685, 1 Si at 2.688, 1 Si at 2.822, 1 Si at 2.830", "move_off_the_site_ang": 0.01, "bader_charge_e": 0.25, "moment_muB": 2.11}}], "change_in_the_fault's_energy_for_each_percent_of_those_sites_mJ_per_m2": {"about": "It's an estimate for dilute guests spread at random, with no segregation. One part sums the energies on the 3 atomic planes of Ta nearest the fault, and is uncertain by about 0.1, from the reference alone. The other is from the fault's own stress, as each per cent changes the lattice by −0.042%, taken as alike along all axes.", "r2SCAN": -0.3, "its_parts": {"from_the_sites": 2.0, "from_the_lattice": -2.2}}, "relaxation_volume_at_the_reference_from_the_cell's_pressure_r2SCAN_ang3": -5.5, "clean_fault_r2SCAN": {"energy_mJ_per_m2": 368, "expansion_along_the_normal_ang": 0.12, "volume_for_each_site_ang3": 14.46}, "perfect_crystal_r2SCAN": {"space_group": "P6_222 (180)", "unstrained_cell_to_which_the_indices_refer": {"a_ang": 4.776, "b_ang": 4.776, "c_ang": 6.558, "alpha": 90.0, "beta": 90.0, "gamma": 120.0}, "bulk_modulus_at_fixed_shape_and_sites_GPa": 196}, "structures_r2SCAN": {"about": "The atoms are those nearest the guest, in Å from it, with z along the fault's normal.", "cell_ang": [[9.552, 0.0, 0.0], [-4.776, 8.273, 0.0], [-1.194, 2.068, 26.35]], "at_a_height_of_1.11_ang": ["Fe 0.000 0.000 0.000", "Si 1.127 -0.720 2.161", "Si -1.129 0.721 2.161", "Si 1.124 -0.736 -2.190", "Si -1.129 0.732 -2.191", "Si 2.373 1.356 -0.010", "Si -2.375 -1.358 -0.009", "Si 2.375 -1.368 -0.010", "Si -2.377 1.365 -0.011", "Si 0.005 2.770 -0.011", "Si -0.008 -2.772 -0.012", "Ta -1.200 -2.077 2.260", "Ta 1.199 2.078 2.260", "Ta 1.202 2.076 -2.302", "Ta -1.208 -2.081 -2.303", "Si -1.201 3.316 -2.238", "Si 1.198 -3.320 -2.238", "Si 1.214 -3.360 2.205", "Si -1.216 3.361 2.206", "Si 3.600 0.767 2.209", "Si -3.601 -0.765 2.210", "Si 3.584 0.793 -2.243", "Si -3.588 -0.796 -2.243", "Si -0.073 1.406 4.403", "Si 0.071 -1.405 4.403", "Si 0.001 -1.285 -4.445", "Si -0.007 1.284 -4.446", "Ta 3.569 -2.050 2.249", "Ta -3.570 2.051 2.249", "Ta 3.564 -2.046 -2.288"], "at_the_reference": ["Fe 0.000 0.000 0.000", "Si -1.139 -0.700 -2.146", "Si 1.147 0.696 -2.146", "Si 0.035 1.336 2.151", "Si -0.030 -1.339 2.151", "Si -2.295 -1.391 0.015", "Si 0.058 2.685 -0.009", "Si 2.301 1.388 0.015", "Si -0.051 -2.688 -0.009", "Si -2.444 1.411 0.003", "Si 2.451 -1.414 0.003", "Ta -1.196 2.077 -2.190", "Ta 1.204 -2.081 -2.190", "Ta -2.398 -0.002 2.198", "Ta 2.403 -0.002 2.198", "Si 1.193 3.373 -2.184", "Si -1.186 -3.377 -2.184", "Si -2.326 -2.720 2.190", "Si 2.331 2.715 2.190", "Si -3.572 0.757 -2.179", "Si -2.442 2.715 2.184", "Si 3.579 -0.760 -2.179", "Si 2.448 -2.718 2.184", "Si 0.064 1.411 -4.370", "Si -1.188 -0.761 4.372", "Si -0.055 -1.416 -4.370", "Si 1.193 0.758 4.372", "Ta -3.557 -2.050 -2.166", "Ta 3.564 2.046 -2.165", "Ta -0.004 4.106 2.173"]}, "notes_on_the_results": {"doubts": ["In PBEsol the largest moments at the main sites are 0, 0 and 0 μB, unlike r²SCAN's, so its energies are of another magnetic state.", "In RPBE the largest moments at the main sites are 0.87, 1.53 and 0.75 μB, unlike r²SCAN's, so its energies are of another magnetic state."]}, "run_times": ["r²SCAN relaxation of the perfect crystal, in the DFT code (9 atoms): 55 s on 8 vCPUs (AMD EPYC).", "a search of a boundary's structures on the learned potential PET-MAD (36 atoms): 29 s on 16 vCPUs (AMD EPYC).", "r²SCAN relaxation of a fault, with single points of it and of the perfect crystal, in the DFT code (36 atoms): 494 s on 16 vCPUs (AMD EPYC).", "a search of a guest's sites and forms on the learned potential PET-MAD (144 atoms): 86 s on 16 vCPUs (AMD EPYC).", "r²SCAN runs of the wide cell without a guest, in the DFT code (144 atoms): 388 s on 32 vCPUs (Intel Xeon).", "r²SCAN runs of the wide cell without a guest, in the DFT code (144 atoms): 1,024 s on 16 vCPUs (Intel Xeon).", "r²SCAN relaxation and single point of a guest at one site, in the DFT code, 5 runs (144 atoms): 80 to 89 s each on one H100.", "PBEsol search for the perfect crystal's volume, in the DFT code (9 atoms): 19 s on 8 vCPUs (AMD EPYC).", "PBEsol single points on r²SCAN's structures, in the DFT code, 3 runs (144 atoms): 47 to 72 s each on one H100.", "RPBE search for the perfect crystal's volume, in the DFT code (9 atoms): 19 s on 8 vCPUs (AMD EPYC).", "RPBE single points on r²SCAN's structures, in the DFT code, 3 runs (144 atoms): 43 to 72 s each on one H100."]}